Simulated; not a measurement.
{"what": "One Kr atom of 25 eV hits bare Si(100), with buckled dimers (p(2×2)), after adding 13.5 F per nm², along the normal, as an ion from a plasma would", "aimed_at": "a point 0.1 Å from the highest Si atom", "series": "Other records change one of the energy, the projectile, the angle, the aim and the surface.", "method": "Born–Oppenheimer dynamics on r²SCAN forces from plane-wave PAW DFT in VASP, at a cutoff of 400 eV, with the PAW files Si_GW, H_GW, F_GW_new and Kr_GW, the Γ point, Gaussian smearing of 0.08 eV and no dipole correction. Our script moved the atoms by velocity Verlet, with a varying time step. The slab was relaxed in r²SCAN, to forces of 0.04 eV/Å, and starts at rest, with no thermal or zero-point motion. The Kr arrives as a neutral atom with 25 eV far from the surface, and stands for an ion that has been neutralised on its way in. The atoms at the slab's back are on weak springs, with friction and a mass of at least 16 daltons, so that they take up the shock as a deep solid would. Atoms over 6.1 Å to the side of the first contact have a weaker friction, which takes up what would have spread sideways, unless the projectile has touched them or they're off their sites. Spin-polarised states are tried as atoms come loose. They're also tried every 70 steps while a bond is broken. If a trial's state is lower, and the atom or group that gains the moment is loose, that gets the difference back as motion, having been pulled back by too high a state. Otherwise the difference is lost. Whatever comes clear of the slab is taken out of the cell, and its energy is corrected for the rest of its way by calculating it and the slab apart. The run ends 60 fs after the last atom had 1 eV or was on its way out, or at a limit of time or steps. It goes on for up to 510 fs after the hardest collision while a halogen, or a projectile heavier than He, is driven in and most of the energy is potential, since it may then rebound. If a bond has changed, an atom other than H is over 2 Å from its place, or the slab has gained or lost an atom, it's then relaxed with its back held, which is a sudden quench.", "surface": "The slab was cut from the bulk crystal, with 7 atomic layers and an H-capped back. The lowest 2 layers and their H are held. The p(2×2) buckling stands in for the real face's closely related c(4×2). The modified layer is the lowest of 15,369 structures that a search on learned potentials tried, of which r²SCAN+rVV10 in our DFT code relaxed and ranked the best. It needn't be the form that a plasma leaves. For this impact it was repeated sideways, to 2 times the area. The cell is Si₁₁₂F₃₂H₃₂, over 236 Å², and 10.9 Å thick. Here only 64 atoms count as its back, and the rest are free. Before the impact, as judged by distance, 32 of the cell's 32 F atoms are already bonded to the host (as 4 SiF, 8 SiF₂ and 4 SiF₃).", "known_errors": "This is one trajectory, and no yield or mean. The first collision changes smoothly with the aim and the energy, but what leaves and what damage stays can change wholly with a shift of a few tenths of an Å, as a real surface's vibrations would bring. The surface is undamaged, where one under a plasma is soon disordered. The electrons stay in their ground state, so an ion's neutralisation energy and any heating of the electrons are left out. Along the part of its path that lies no more than 1 Å outside the slab, Lindhard and Scharff's formula puts the projectile's loss to them at 0.2 eV (under 1% of its energy), which is only a rough guide for so slow an atom. The usual cells' sizes and frictions were tested with the learned potential NEP89 and a ZBL repulsion, on 780 impacts of Ar at 25 to 75 eV on 13 surfaces, against cells of about 800 to 1,500 atoms, which for the amorphous ones were wider but no deeper. The projectile's fate was the same in 97%, and the energy that it kept differed by a mean 0.4% of the impact's. Where either cell lost an atom off its top, both lost as many in about 70%. The counts of broken bonds differed by 28% of their mean. This sort of impact hasn't been checked against measurements.", "depths": "Depths count down from the host's top, which is the highest atom of its own elements in the slab at rest, outside any loose molecule, and are negative above that. Bonds are judged by distance.", "first_atoms_near_the_line_of_flight_in_r²SCAN": [{"atom": "F", "depth_Å": -0.78, "off_the_line_by_Å": 1.3, "bonded_to": "1 Si", "its_shortest_bond_Å": 1.6, "Bader_charge_e": -0.83}, {"atom": "F", "depth_Å": -0.59, "off_the_line_by_Å": 1.5, "bonded_to": "1 Si", "its_shortest_bond_Å": 1.59, "Bader_charge_e": -0.83}, {"atom": "Si", "depth_Å": 0.0, "off_the_line_by_Å": 0.1, "bonded_to": "2 Si and 2 F", "its_shortest_bond_Å": 1.59, "Bader_charge_e": 1.69}, {"atom": "Si", "depth_Å": 2.37, "off_the_line_by_Å": 0.18, "bonded_to": "4 Si", "its_shortest_bond_Å": 2.33}], "outcome_in_r²SCAN": "The Kr is reflected, and keeps 0.60 eV (2.4% of its energy). Nothing else leaves within 554 fs. Once relaxed, atoms of the slab that have moved by over 1 Å: 3 Si and 2 F (the deepest began 6.3 Å beneath the host's top), of which 1 took a like atom's place. The furthest move is 4.79 Å. Bonds between its remaining atoms that are broken: 6 Si–Si and 1 Si–F. New ones: 8 Si–Si and 1 Si–F (1.59 to 2.75 Å).", "the_trajectory_in_r²SCAN": {"fs": 554, "steps": 202, "the_projectile's_greatest_depth_Å": -1.08, "its_closest_approaches_Å": {"F": 2.0, "Si": 1.75}, "falls_to_a_lower_electronic_state": ["0.02 eV at 374 fs"], "what_came_clear": [{"what": "Kr", "through": "the top", "clear_after_fs": 299, "kinetic_energy_far_away_eV": 0.6, "degrees_from_the_normal": 36, "turned_by_degrees": 144, "cost_of_the_rest_of_its_way_when_taken_out_eV": 0.03}], "greatest_kinetic_energy_of_one_of_the_slab's_atoms_eV": {"Si": {"in_the_trajectory": 7.07, "from_a_head-on_collision_of_two_free_atoms": 18.8}, "F": {"in_the_trajectory": 3.29, "from_a_head-on_collision_of_two_free_atoms": 15.07}}, "where_the_energy_is_at_the_end_eV": {"the_motion_of_all_that_left": 0.6, "the_motion_of_all_that_stayed": 5.02, "potential_energy": 9.19, "taken_up_by_friction": 10.65, "lost_in_changes_of_electronic_state": 0.02, "lost_by_the_total's_error": -0.47}, "some_steps": {"columns": ["fs", "the projectile's depth, Å", "its kinetic energy, eV", "its nearest atom, Å", "the slab's kinetic energy, eV", "the potential energy, eV"], "rows": [[1.3, -3.88, 25.03, "F 3.36", 0.0, -0.03], [9.8, -3.23, 24.84, "F 2.77", 0.0, 0.16], [18.5, -2.58, 23.15, "F 2.26", 0.1, 1.75], [27.9, -1.94, 16.16, "Si 1.98", 2.16, 6.69], [34.7, -1.58, 7.94, "Si 1.75", 6.85, 10.26], [46.0, -1.27, 1.53, "Si 2.04", 11.49, 12.06], [88.0, -1.13, 0.13, "F 2.71", 9.92, 15.01], [130.3, -1.38, 0.42, "F 2.80", 9.7, 13.99], [171.8, -1.73, 0.53, "F 3.23", 7.3, 15.01], [212.2, -2.09, 0.58, "F 3.09", 6.5, 14.93], [253.8, -2.5, 0.62, "F 3.19", 6.79, 13.68], [295.8, -2.91, 0.63, "F 3.72", 5.96, 13.69], [337.8, null, null, null, 6.36, 12.31], [547.8, null, null, null, 4.73, 9.63]]}}, "the_hardest_collision": {"about": "The step with the greatest force on the projectile, before anything had left. Its potential energy counts from the slab at rest and the projectile far away, and is a single point in each method on r²SCAN's structures. ", "fs": 34.7, "depth_Å": -1.58, "nearest_atom": "Si", "distance_Å": 1.75, "r²SCAN_force_eV_per_Å": 27.9, "the_projectile's_kinetic_energy_eV": 7.94, "potential_energy_eV": {"r²SCAN": 10.26, "r²SCAN+rVV10": 10.09, "PBEsol": 9.62, "RPBE": 10.76}, "the_methods'_spread": "1.14 eV, which is 5% of the impact's energy", "potential_energy_in_tests_eV": {"r²SCAN with more k-points": 10.27}}, "afterwards": {"about": "The slab was relaxed in r²SCAN to forces of 0.06 eV/Å, which can leave a few tenths of an eV of strain. The lasting energy is that of this slab, and of each atom or group that was taken out, relaxed and at rest, over the untouched slab's and the free projectile's. The other methods' are single points on r²SCAN's structures. One k-point couples the damage to its periodic images, so each method's value includes +0.30 eV, by which a shifted 2×2 mesh changes r²SCAN's on the same structures.", "lasting_energy_eV (negative is downhill)": {"r²SCAN": 4.34, "r²SCAN+rVV10": 4.31, "PBEsol": 3.49, "RPBE": 3.98}, "methods_on_its_sign": "they agree", "starting_places_with_no_like_atom_within_1_Å": "2 Si and 2 F", "the_furthest_moves_of_over_1_Å": ["Si from -0.17 -0.07 -2.37 to -1.80 -0.17 -6.88", "Si from -0.09 -0.03 0.00 to -0.24 -0.02 -2.47", "F from 1.29 -0.11 0.78 to -0.72 -1.08 0.93", "F from -0.86 1.23 0.59 to 0.11 0.55 -1.01", "Si from -1.12 -0.93 -6.25 to -1.85 -1.88 -5.22"]}, "starting_structure": {"about": "36 atoms at and beneath the first contact, relaxed in r²SCAN. All places are in Cartesian Å, with x and y from the aim, and z from the host's top. The line of flight crosses x = y = 0 at z = 0.00.", "cell": [[10.872, 10.872, 0.0], [-10.872, 10.872, 0.0], [0.0, 0.0, 24.9]], "r²SCAN_gap_on_these_k-points_eV": 1.62, "atoms": ["F -1.68 -3.01 0.98", "F 3.28 2.53 0.93", "F 1.29 -0.11 0.78", "F 1.56 -3.60 0.70", "F -0.86 1.23 0.59", "F -0.97 4.36 0.53", "F 4.32 -0.94 0.50", "F -3.47 1.03 0.39", "F 2.15 4.71 0.37", "F 4.20 -4.02 0.35", "Si -0.09 -0.03 0.00", "Si -1.03 -2.13 -0.19", "Si 2.54 3.30 -0.23", "F -4.46 -3.15 -0.53", "F 1.13 2.60 -0.54", "Si 1.05 -3.25 -0.78", "F -2.50 -4.98 -0.81", "Si -4.03 1.87 -0.85", "Si -1.37 4.74 -0.96", "F 2.97 0.66 -1.01", "Si 3.97 -0.62 -1.02", "Si 2.79 -2.31 -2.12", "Si -2.49 3.08 -2.14", "Si 0.28 -4.99 -2.16", "Si -5.19 0.40 -2.23", "Si 3.51 3.65 -2.31", "Si -1.87 -1.82 -2.35", "Si -0.17 -0.07 -2.37", "Si -3.75 -0.93 -3.48", "Si -1.14 1.74 -3.52", "Si -1.04 -3.63 -3.59", "Si 1.58 -0.97 -3.61", "Si 0.27 3.14 -4.81", "Si 2.95 0.48 -4.86", "Si -2.50 0.44 -4.92", "Si 0.29 -2.33 -5.00"]}, "run_times": ["r²SCAN relaxation in VASP (176 atoms): 3,871 s on 32 vCPUs (AMD EPYC).", "single points of a free atom or molecule in VASP, in several spin states (r²SCAN) (1 atoms): 33 s on 16 vCPUs (AMD EPYC).", "a leg of a r²SCAN trajectory in VASP, 4 runs (177 atoms): 2,499 to 7,366 s each on 32 vCPUs (AMD EPYC, Intel Xeon).", "single points in VASP (r²SCAN, r²SCAN+rVV10, PBEsol, RPBE), 3 runs (176 to 177 atoms): 399 to 600 s each on 32 vCPUs (AMD EPYC).", "single points of a free atom or molecule in VASP, in several spin states (r²SCAN, r²SCAN+rVV10, PBEsol, RPBE) (1 atoms): 46 s on 16 vCPUs (AMD EPYC).", "r²SCAN relaxation in VASP, after an impact (176 atoms): 3,952 s on 32 vCPUs (AMD EPYC).", "single point in VASP (r²SCAN), 3 runs (176 to 177 atoms): 450 to 746 s each on 32 vCPUs (AMD EPYC, Intel Xeon).", "r²SCAN single point in VASP, with Bader's charges by critic2 (176 atoms): 1,008 s on 32 vCPUs (AMD EPYC)."]}